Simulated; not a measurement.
{"material": "F-43m SiC(110) on F-43m GaN(110)", "family": "junctions of semiconductors and insulators", "design": {"substrate": "GaN F-43m", "film": "SiC", "fit": 1}, "method": "One abrupt interface between two stoichiometric slabs in vacuum, at 0 K, with the film strained to the substrate. Indices are on the axes of each space group's standard setting. Each crystal was relaxed beforehand in r²SCAN+rVV10 in VASP. The learned potential PET-MAD ranked its faces and endings, and with D3 chose the arrangement, and but for magnetic metals and some other magnets set the film's thinning and inner displacements and each slab's far face, which DFT holds as they are. r²SCAN+rVV10 in our DFT code (PAW, 480 eV, dipole correction) relaxed up to 6 Å on each side of the interface, and the same atoms of each slab alone, for up to three pairs of endings. The values are those of the pair with the highest work of separation less the cost of its two cuts, which is the potential's less what the bare slabs gain in DFT. Band edges are those of the unstrained bulk crystals in HSE06, plus any spin–orbit shift from r²SCAN in VASP, lined up by the atoms' potentials in each slab's middle, and followed to the interface along any field there.", "check_against_measurements": {"summary": "The valence offsets were compared with published measurements on 103 pairs, whatever face was measured, and the conduction offsets on 40, many of them derived from measured gaps. They were 0.91 and 0.93 eV off (root mean square). Half of the valence offsets were within 0.38 eV, but 19 missed by over 1 eV, and the worst by 3.9 eV. Sorted afterwards, those with a face that is said to be made neutral by a partly filled plane, or with a warning of a field, did no better than predicting no change, and those with a gap of over 6 eV were about 1.2 eV off. The work and the dipole are unchecked. About a fifth of the library was added after this comparison: most of its magnets, ordered alloys and semimetals, every crystal of over 24 atoms, and those with Pr, Nd or a noble gas.", "properties": {"valence offset": {"bar": "missed, with a mean error in a change of 0.92 eV, against a bar of 0.35 and 1.76 for predicting no change", "least_change_taken_as_resolved": "0.95 eV"}, "conduction offset": {"bar": "missed, with a mean error in a change of 0.70 eV, against a bar of 0.35 and 1.42 for predicting no change", "least_change_taken_as_resolved": "0.95 eV"}}}, "known_limit": "Our DFT code often warns that a k-mesh, which is shifted off Γ, lacks the crystal's symmetry. For 107 bulk crystals with that warning, the HSE06 gaps were within 0.1 eV of VASP's. Its effect on the slabs is untested.", "warnings": ["Nothing tests how far the two crystals would react in time, or whether this interface could be grown. Other faces, endings or oxygen contents can give very different values."], "caution": "Some of these results are doubtful; see the notes after them.", "substrate": {"formula": "GaN", "space_group": "F-43m", "lattice_lengths_A": [4.497, 4.497, 4.497], "face": "(110)", "cells_in_the_ending": 1, "outer_planes_before_relaxing": "GaN, GaN at 1.6 Å", "on_the_relaxed_bare_face": "each element's outermost atom lies at a depth of 0.0 Å for N and 0.2 Å for Ga", "hse06_gap_eV": 3.0, "r2scan_rvv10_gap_without_spin_orbit_coupling_eV": 2.14, "spin_orbit_coupling_included": true, "bare_ionisation_energy_eV": 6.67, "bare_electron_affinity_eV": 3.66}, "film": {"formula": "SiC", "space_group": "F-43m", "lattice_lengths_A": [4.35, 4.35, 4.35], "face": "(110)", "cells_in_the_ending": 1, "outer_planes_before_relaxing": "SiC, SiC at 1.5 Å", "on_the_relaxed_bare_face": "each element's outermost atom lies at a depth of 0.0 Å for C and 0.2 Å for Si", "note": "The lattice lengths are the unstrained crystal's, and the bare levels the strained film's.", "hse06_gap_eV": 2.22, "r2scan_rvv10_gap_without_spin_orbit_coupling_eV": 1.68, "spin_orbit_coupling_included": false, "bare_ionisation_energy_eV": 6.97, "bare_electron_affinity_eV": 4.74}, "fit": "1 cell of SiC(110) on 1 of GaN(110), with [1-10] along [1-10], in 14.3 Å² and 48 atoms; the film is strained by +3.4% and +3.4% in the plane and −0.8% along its normal", "values": {"valence_offset_eV": 0.63, "conduction_offset_eV": -0.15, "work_of_separation_J_per_m2": 5.52, "shortest_distance_across_A": 1.79, "interface_dipole_eV": 0.93, "alignment": "between types I and II, as the two conduction edges are nearly level"}, "standard_errors": {}, "definitions": {"valence_offset_eV": "The film's valence edge less the substrate's.", "conduction_offset_eV": "The film's conduction edge less the substrate's.", "work_of_separation_J_per_m2": "The energy to part the interface into two relaxed slabs, with the film still strained.", "shortest_distance_across_A": "The shortest distance between an atom of the substrate and one of the film.", "interface_dipole_eV": "How far joining raises the film's levels against the substrate's, from where a common vacuum level puts them."}, "search": ["the learned potential PET-MAD, with D3's dispersion, relaxed 32 placings, and has a work of separation of 5.53 J/m² for this one", "GaN ends, before relaxing and in one cell of its face, in GaN, GaN at 1.6 Å", "SiC ends, before relaxing and in one cell of its face, in SiC, SiC at 1.5 Å"], "other_endings": [], "bonding": "shortest distance across 1.79 Å (Si–N, the film's atom first); contacts within 1.17 times their covalent radii and 0.7 Å of both atoms' shortest: Si–N 7.0 per nm² at 1.79 Å, C–Ga 7.0 per nm² at 2.00 Å", "structure": {"cell_A": [[3.18, 0.0, 0.0], [0.0, 4.497, 0.0], [0.0, 0.0, 50.4]], "symbols": "Ga N Ga N Ga N Ga N Ga N Ga N Ga N Ga N Ga N Ga N Ga N Ga N Si C Si C Si C Si C Si C Si C Si C Si C Si C Si C Si C Si C", "substrate_atoms": 24, "positions_from_the_learned_potential_A": [[1.59, 2.47, 7.59], [0.0, 3.36, 7.36], [0.0, 0.02, 8.92], [1.59, 1.12, 8.96], [1.59, 2.26, 10.57], [0.0, 3.38, 10.54], [0.0, 0.0, 12.13], [1.59, 1.12, 12.13], [1.59, 2.25, 13.72], [0.0, 3.37, 13.72], [3.18, 0.0, 15.31], [1.59, 1.12, 15.31], [1.59, 2.25, 16.9], [3.18, 3.37, 16.9], [0.0, 0.0, 18.49], [1.59, 1.12, 18.49], [1.59, 2.25, 20.07], [3.18, 3.37, 20.08], [3.18, 0.0, 21.65], [1.59, 1.12, 21.67], [1.59, 2.25, 23.24], [3.18, 3.37, 23.23], [3.18, 4.43, 24.85], [1.59, 1.13, 24.87], [3.17, 0.04, 42.84], [1.58, 0.84, 43.04], [1.58, 2.06, 41.65], [3.17, 3.14, 41.63], [3.18, 4.32, 40.05], [1.59, 0.93, 40.07], [1.59, 2.06, 38.55], [3.18, 3.17, 38.55], [3.18, 4.31, 37.02], [1.59, 0.93, 37.02], [1.59, 2.06, 35.5], [3.18, 3.18, 35.5], [3.18, 4.31, 33.97], [1.59, 0.93, 33.97], [1.59, 2.06, 32.45], [3.18, 3.18, 32.45], [3.18, 4.31, 30.92], [1.59, 0.93, 30.92], [1.59, 2.07, 29.4], [3.18, 3.18, 29.41], [3.18, 4.31, 27.88], [1.59, 0.93, 27.87], [1.59, 2.11, 26.37], [3.18, 3.17, 26.4]], "relaxed_positions_A": [[1.59, 2.47, 7.59], [0.0, 3.36, 7.36], [0.0, 0.02, 8.92], [1.59, 1.12, 8.96], [1.59, 2.26, 10.57], [0.0, 3.38, 10.54], [0.0, 0.0, 12.13], [1.59, 1.12, 12.13], [1.59, 2.25, 13.72], [0.0, 3.37, 13.72], [3.18, 0.0, 15.31], [1.59, 1.12, 15.31], [1.59, 2.25, 16.9], [3.18, 3.37, 16.9], [0.0, 0.0, 18.49], [1.59, 1.12, 18.49], [1.59, 2.25, 20.08], [3.18, 3.37, 20.07], [3.18, 0.0, 21.66], [1.59, 1.12, 21.67], [1.59, 2.25, 23.25], [3.18, 3.37, 23.23], [3.18, 4.42, 24.86], [1.59, 1.13, 24.87], [3.17, 0.04, 42.87], [1.58, 0.84, 43.07], [1.58, 2.06, 41.67], [3.17, 3.13, 41.65], [3.18, 4.31, 40.08], [1.59, 0.93, 40.1], [1.59, 2.06, 38.57], [3.18, 3.17, 38.57], [3.18, 4.31, 37.05], [1.59, 0.93, 37.05], [1.59, 2.06, 35.52], [3.18, 3.17, 35.52], [3.18, 4.31, 34.0], [1.59, 0.93, 34.0], [1.59, 2.06, 32.47], [3.18, 3.17, 32.47], [3.18, 4.31, 30.95], [1.59, 0.93, 30.94], [1.59, 2.06, 29.41], [3.18, 3.18, 29.42], [3.18, 4.31, 27.9], [1.59, 0.92, 27.87], [1.59, 2.11, 26.38], [3.18, 3.16, 26.41]], "largest_force_eV_per_A": 0.059}, "notes_on_the_results": {"warnings": ["Alone, the slab of SiC has states deep in its gap, as a face that isn't fully reconstructed does. Its bare levels, the dipole and the work may therefore be far from a real surface's, and so may the line-up where the crystals hardly bond."]}, "run_times": ["structure search with the learned potential PET-MAD and D3 (48 atoms): 214 s on 16 vCPUs (AMD EPYC).", "r²SCAN+rVV10 potentials and edges of a bulk crystal in our DFT code, 2 runs (2 atoms): 6 s each on 16 vCPUs (AMD EPYC, Intel Xeon).", "HSE06 band edges of a bulk crystal in our DFT code, 2 runs (2 atoms): 4 to 8 s each on 16 vCPUs (AMD EPYC, Intel Xeon).", "r²SCAN+rVV10 relaxation of a slab in our DFT code, 3 runs (24 to 48 atoms): 30 to 88 s each on 16 vCPUs (AMD EPYC, Intel Xeon).", "r²SCAN+rVV10 single point of a slab in our DFT code, 3 runs (24 to 48 atoms): 7 to 33 s each on 16 vCPUs (AMD EPYC, Intel Xeon)."]}